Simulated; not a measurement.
{"formula": "NaAuTe2", "space_group": "P2_1/c", "property": "Bader charges", "method": {"name": "r²SCAN+rVV10, with Bader's analysis of the density", "program": "our DFT code", "known_error": "In our tests on over 100 crystals, our DFT code's and VASP's mean charges of an element differed by 0.01 e in the median, and by about 0.3 e at most, in perchlorates, where our DFT code's match a calculation with all the electrons."}, "notes": ["Sites are numbered by element in the order of the structure's list, and are given only where an element's atoms differ by 0.05 e or more.", "A Bader charge is not an oxidation state: in a salt it's usually smaller, and in an alloy it also counts how the atoms share the space.", "Our own script averages the atoms' charges, and gives any maximum of the density on a bond between two like atoms of a non-metal or metalloid to those atoms.", "The values leave out spin–orbit coupling.", "The remaining notes are on the crystal's structure and ground state.", "Without spin–orbit coupling, a narrow gap in r²SCAN+rVV10 of a compound of Sb, Te, Hg or Tl can be too wide as well as too narrow.", "With spin–orbit coupling a gap in r²SCAN+rVV10 is usually too narrow, so it needn't be nearer the real one than the gap without."], "structure": {"cell": {"a": 7.564, "b": 8.886, "c": 7.191, "beta": 106}, "sites": [["Na", "4e", 0.2288, 0.1316, 0.0165], ["Au", "4e", 0.2775, 0.6305, 0.9878], ["Te", "4e", 0.0808, 0.662, 0.2472], ["Te", "4e", 0.4812, 0.0808, 0.7111]], "relaxed_in": "r²SCAN+rVV10", "starting_structure": "a guess, made by putting other elements into another crystal's structure, and relaxing or resizing it with learned potentials"}, "values": {"mean_charges_e": {"Na": 0.84, "Au": -0.23, "Te": -0.3}, "charges_of_unlike_sites_e": {"Te1": -0.38, "Te2": -0.22}, "mean_basin_volumes_Å3": {"Na": 10.4, "Au": 25.1, "Te": 40.3}}, "ground_state": {"method": "r²SCAN+rVV10", "program": "our DFT code", "energy_above_hull_meV_per_atom": 0, "magnetic_order": "none"}, "run_times": {"this_property": ["Our DFT code, r²SCAN+rVV10 single point with Bader charges (16 atoms, 90 k-points): 27 s on 16 vCPUs (Intel Xeon)."]}}